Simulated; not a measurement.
{"formula": "ZnPdCl6", "space_group": "P-31c", "property": "effective masses", "method": {"name": "r²SCAN+rVV10 without spin–orbit coupling or phonons, as the bare bands' conductivity masses, averaged over each edge's carriers at 300 K", "program": "The DFT code and BoltzTraP2 26.3.1"}, "notes": ["A carrier's mass is the harmonic mean over directions.", "The distance to the next band is the least at one k-point, among the states within 0.1 eV of the edge.", "Coordinates of k are in the reciprocal axes of the conventional cell.", "The remaining notes are on the crystal's structure and ground state.", "In our tests on compounds of Rh, Ir, Pd, Pt or Au with oxygen or a halogen, the gap in r²SCAN+rVV10 was typically 30 to 50% narrower than HSE06's, which may itself be too wide."], "caution": "Some of these results are doubtful; see the notes after them.", "values": {"electron_mass_mₑ": 5.0, "electron_masses_by_direction_mₑ": {"in the ab plane": 6.2, "along c": 3.5}, "electron_density_of_states_mass_mₑ": 11, "effective_density_of_conduction_states_at_300_K_per_cm3": 9.6e+20, "conduction_bottom_at": "near k = (0.4, −0.2, 0.35)", "distance_to_the_next_conduction_band_eV": 0.0, "hole_mass_mₑ": 4.6, "hole_masses_by_direction_mₑ": {"in the ab plane": 4.9, "along c": 4.0}, "hole_density_of_states_mass_mₑ": 12, "effective_density_of_valence_states_at_300_K_per_cm3": 1e+21, "valence_top_at": "near k = (0.52, −0.26, 0.48)", "distance_to_the_next_valence_band_eV": 0.0}, "structure": {"cell": {"a": 6.059, "c": 11.284}, "sites": [["Zn", "2a", 0, 0, 0.25], ["Pd", "2c", "1/3", "2/3", 0.25], ["Cl", "12i", 0.0256, 0.3479, 0.1305]], "relaxed_in": "r²SCAN+rVV10", "starting_structure": "a guess, made by putting other elements into another crystal's structure, and relaxing or resizing it with learned potentials"}, "ground_state": {"method": "r²SCAN+rVV10", "program": "dft", "energy_above_hull_meV_per_atom": 0, "magnetic_order": "none"}, "notes_on_the_results": {"notes": ["The conduction band comes within 0.02 eV of its bottom at a point near k = (0.41, −0.18, 0.36) too.", "HSE06 puts the valence top at M, so the holes' masses may differ from these.", "The remaining notes are on the crystal's structure and ground state.", "The crystal's relaxation began in space group C2/c with 16 atoms in the primitive cell, and ended within 0.03 Å of the higher symmetry of space group P-31c."], "on_the_method": {"known_error": "We have no test on bands as narrow as its electrons' and holes', whose masses depend strongly on the functional, and whose real carriers often hop as small polarons."}}, "run_times": {"this_property": ["r²SCAN+rVV10 single point with band energies, 5 runs (16 atoms, 32 k-points): from 17 s (bands at 53 k-points) to 59 s (bands at 320 k-points) on 16 vCPUs (Intel Xeon), summing to 3.0 min.", "r²SCAN+rVV10 single point with band energies (16 atoms, 32 k-points, bands at 2 k-points): 18 s on 4 vCPUs (Intel Xeon).", "BoltzTraP2, band interpolation and Boltzmann transport (16 atoms, 13 bands, 563 irreducible k-points): 7 s on 4 vCPUs (Intel Xeon).", "Together these used 50 vCPU-minutes."]}}